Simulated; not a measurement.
{"formula": "RaCa2As2", "space_group": "P-3m1", "property": "effective masses", "method": {"name": "r²SCAN+rVV10 without spin–orbit coupling or phonons, as the bare bands' conductivity masses, averaged over each edge's carriers at 300 K", "program": "The DFT code and BoltzTraP2 26.3.1", "known_error": "In our tests against HSE06 with spin–orbit coupling, r²SCAN's mean masses were 8% off for the electrons of 12 semiconductors and 13% off for the holes of nine, which were mostly too light."}, "notes": ["A carrier's mass is the harmonic mean over directions.", "The distance to the next band is the least at one k-point, among the states within 0.1 eV of the edge.", "Spin–orbit coupling on its heavy atoms can change the masses markedly.", "The remaining notes are on the crystal's structure and ground state.", "Nearly all the compounds of Ra from which the hull is built are copies of like elements' compounds, so a missing competing phase is likelier than usual.", "The gap in r²SCAN+rVV10 is typically 20 to 30% too narrow, by our tests."], "caution": "Some of these results are doubtful; see the notes after them.", "structure": {"cell": {"a": 4.89, "c": 8.159}, "sites": [["Ra", "1a", 0, 0, 0], ["Ca", "2d", "1/3", "2/3", 0.366], ["As", "2d", "1/3", "2/3", 0.7368]], "relaxed_in": "r²SCAN+rVV10", "starting_structure": "a guess, made by putting other elements into another crystal's structure, with its cell estimated from like compounds, by learned potentials and a fit to DFT's volumes"}, "values": {"electron_mass_mₑ": 0.6, "electron_masses_by_direction_mₑ": {"in the ab plane": 0.53, "along c": 0.82}, "electron_density_of_states_mass_mₑ": 1.3, "effective_density_of_conduction_states_at_300_K_per_cm3": 3.9e+19, "conduction_bottom_at": "M", "distance_to_the_next_conduction_band_eV": 1.35, "hole_mass_mₑ": 2.2, "hole_masses_by_direction_mₑ": {"in the ab plane": 1.6, "along c": 5.8}, "hole_density_of_states_mass_mₑ": 9.9, "effective_density_of_valence_states_at_300_K_per_cm3": 7.8e+20, "valence_top_at": "L", "distance_to_the_next_valence_band_eV": 0.0}, "ground_state": {"method": "r²SCAN+rVV10", "program": "dft", "energy_above_hull_meV_per_atom": 0, "magnetic_order": "none"}, "notes_on_the_results": {"notes": ["The valence band comes within 0.02 eV of its top at M too.", "HSE06 puts the valence top at Γ, so the holes' masses may differ from these."]}, "run_times": {"this_property": ["r²SCAN+rVV10 single point with band energies, 3 runs (5 atoms, 75 k-points): from 17 s (bands at 1 k-point) to 29 s (bands at 44 k-points) on 4 vCPUs (Intel Xeon), summing to 72 s.", "r²SCAN+rVV10 single point with band energies, 4 runs (5 atoms, 75 k-points): from 11 s to 17 s (both of those: bands at 320 k-points) on 16 vCPUs (Intel Xeon), summing to 53 s.", "BoltzTraP2, band interpolation and Boltzmann transport (5 atoms, 6 bands, 554 irreducible k-points): 27 s on 4 vCPUs (AMD EPYC).", "Together these used 21 vCPU-minutes."]}}